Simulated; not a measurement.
{"property": "how strain changes a point defect's energies", "host": "orthorhombic Si2N2O", "formula": "Si2N2O", "defect": "B on a site of Si paired with F on a site of O", "symbol": "B_Si–F_O", "method": "Plane-wave PAW DFT, in a supercell of 160 sites with one k-point away from Γ, Gaussian smearing of 0.01 eV and no symmetry, at 0 K and without vibrations, dispersion or spin–orbit coupling. Each charge starts from its own lowest site, structure and spin, which a search of many sites, rebonded shapes and random moves had found in r²SCAN and HSE06, without strain and with an older build. HSE06 relaxed the atoms to 0.005 eV/Å without strain, and to 0.01 at each strain of the series. DD-r²SCAN and r²SCAN each moved the atoms again, without strain. Each method has its own lattice and elastic constants, and its cutoff's middle is 510 eV in HSE06, 570 eV in DD-r²SCAN and 570 eV in r²SCAN. DD-r²SCAN is a dielectric-dependent global hybrid on r²SCAN, whose 31.1% of exact exchange is the inverse of r²SCAN's optical permittivity. Each relaxed cell was searched for lower electronic states. A strained one starts from the unstrained structure and magnetic order, so another form may come lower under strain. Dipoles come from the stress less the perfect supercell's, averaged over the defect's own symmetry.", "known_error": "Against measurements, and as a share of their mean size, HSE06 missed the volumes of 12 dopants in Si, Ge, GaAs and diamond by 20% on average, the pressure shifts of 16 levels in Si, Ge, GaAs and InP by 19%, and the traceless dipoles of 6 defects in Si and diamond by 26%, with every clear sign right. Most of those levels' shifts are largely the band's own. No other host was checked, and so no oxide or nitride.", "definitions": "Strain and stress are positive in tension. The conventional cell's a lies along x and its b in the plane of x and y, and tensors are listed as xx, yy, zz, yz, xz and xy. The elastic dipole is minus the formation energy's slope in the strain, with the atoms' chemical potentials fixed. The relaxation volume is that energy's slope in the pressure, where 1 Å³ is 6.24 meV/GPa. It's the crystal's change of volume at a fixed number of sites. An atom's listed neighbours are only its nearest, and may leave out bonds that are over about a tenth longer. Under biaxial strain the crystal is a film on the named plane with a free face, and under uniaxial stress a bar along the named direction with free sides, both by linear elasticity. The values hold only for the printed form and its copies under the host's symmetry. Any form on an unlike site or along an unlike bond wasn't strained, though it can lie close in energy and have slopes of the other sign.", "notes": ["By the search it can also take the charge -2, at which it wasn't strained."], "host_crystal": {"space_group": "Cmc2_1", "a_b_c_Å": {"HSE06": [8.887, 5.506, 4.857], "DD-r²SCAN": [8.832, 5.474, 4.829], "r²SCAN": [8.885, 5.501, 4.856]}, "volume_per_atom_Å3": {"HSE06": 11.88, "DD-r²SCAN": 11.67, "r²SCAN": 11.87}, "bulk_modulus_GPa": {"HSE06": 143, "DD-r²SCAN": 147, "r²SCAN": 134}, "elastic_constants_in_HSE06_GPa": {"C11": 337, "C12": 91, "C13": 59, "C22": 260, "C23": 39, "C33": 337, "C44": 143, "C55": 64, "C66": 80}, "band_gap_eV": {"HSE06": 6.59, "DD-r²SCAN": 8.2, "r²SCAN": 5.63}, "gap_under_pressure_meV_per_GPa": {"HSE06": 57.8, "DD-r²SCAN": 63.2, "r²SCAN": 66.4}}, "states": [{"charge": 0, "net_spin_μB": 0, "structure_in_HSE06": {"point_group_within_0.1_Å": "1", "in_words": "One F has 1 Si at 1.59 Å, and lies 0.19 Å from a site of O, which in the perfect crystal has 2 neighbours at a mean 1.62 Å. One B has 3 N at 1.47 to 1.48 Å, and lies 0.65 Å from a site of Si, which in the perfect crystal has 4 neighbours at a mean 1.70 Å.", "nearest_atoms_Å": ["F -1.19 0.25 -0.15", "B 1.20 -0.24 0.14", "N 1.53 1.00 -0.58", "N 1.10 -0.30 1.61", "N 1.08 -1.52 -0.60", "Si -2.72 -0.12 0.12"]}, "Bader_charges_and_volumes_in_HSE06": "F -0.89 e and 16.0 Å³; B +2.29 e and 1.9 Å³; the perfect host's N -2.39 e and 17.4 Å³; the perfect host's O -1.69 e and 17.7 Å³; the perfect host's Si +3.24 e and 3.0 Å³", "elastic_dipole_eV": {"HSE06": [4.4, -3.3, -6.8, 0.2, 0.3, -1.9], "DD-r²SCAN": [4.3, -3.0, -6.9, 0.3, 0.3, -1.8], "r²SCAN": [4.2, -2.8, -6.7, 0.3, 0.4, -1.8]}, "relaxation_volume_Å3": {"HSE06": -2.8, "DD-r²SCAN": -2.7, "r²SCAN": -2.7}, "slopes_of_the_formation_energy": {"meV_per_%_of_biaxial_strain": {"(0 0 1)": {"HSE06": -31, "DD-r²SCAN": -31, "r²SCAN": -30}}, "meV_per_%_of_strain_under_uniaxial_stress": {"[1 0 0]": {"HSE06": -64, "DD-r²SCAN": -62, "r²SCAN": -58}}}}], "agreement_of_the_methods": "Each of the defect's volumes and slopes has 3 methods. Of the 3 that aren't close to zero, they agree on every sign, and their range is a median 5% of the largest size.", "series_in_HSE06": {"hydrostatic_pressure": {"volume_change_%": [-1.5, 0.0, 1.5], "pressure_GPa": [2.08, 0.0, -2.21], "band_gap_eV": [6.716, 6.587, 6.467], "charge_0": {"change_in_formation_energy_meV": [-36, 0, 36], "mean_distance_from_F_to_its_1_nearest_Si_Å": [1.591, 1.592, 1.593], "mean_distance_from_B_to_its_3_nearest_N_Å": [1.473, 1.478, 1.483]}}, "biaxial_strain_on_(0 0 1)": {"strain_%": [-2.0, -1.0, 0.0, 1.0, 2.0], "stress_GPa": [-6.86, -3.59, 0.0, 3.87, 7.85], "volume_change_per_unit_strain": 1.71, "band_gap_eV": [6.892, 6.735, 6.587, 6.447, 6.306], "charge_0": {"change_in_formation_energy_meV": [44, 28, 0, -40, -94], "mean_distance_from_F_to_its_1_nearest_Si_Å": [1.589, 1.591, 1.592, 1.593, 1.594], "mean_distance_from_B_to_its_3_nearest_N_Å": [1.473, 1.475, 1.478, 1.481, 1.486]}}, "uniaxial_stress_along_[1 0 0]": {"strain_%": [-1.0, 0.0, 1.0], "stress_GPa": [-2.97, 0.0, 3.0], "volume_change_per_unit_strain": 0.53, "band_gap_eV": [6.659, 6.587, 6.501], "charge_0": {"change_in_formation_energy_meV": [59, 0, -70], "mean_distance_from_F_to_its_1_nearest_Si_Å": [1.591, 1.592, 1.593], "mean_distance_from_B_to_its_3_nearest_N_Å": [1.479, 1.478, 1.476]}}}, "run_times": ["HSE06 relaxation and search for lower states of the perfect supercell, in the DFT code (160 atoms): 24 s on one H200.", "HSE06 relaxation and search for lower states, in the DFT code (160 atoms): 41 s on one H100.", "HSE06 relaxations and searches for lower states under strain of the perfect supercell, in the DFT code, 3 runs (160 atoms): 44 to 80 s each on one H200.", "HSE06 relaxations and searches for lower states under strain, in the DFT code (160 atoms): 201 s on one H100.", "DD-r²SCAN relaxation and search for lower states of the perfect supercell, in the DFT code (160 atoms): 47 s on one H200.", "DD-r²SCAN relaxation and search for lower states, in the DFT code (160 atoms): 35 s on one H100.", "r²SCAN relaxation and search for lower states of the perfect supercell, in the DFT code (160 atoms): 101 s on 8 vCPUs (AMD EPYC).", "r²SCAN relaxation and search for lower states, in the DFT code (160 atoms): 129 s on 8 vCPUs (AMD EPYC 9755)."]}